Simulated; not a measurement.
{"formula": "Fr2SnO3", "space_group": "Cmcm", "property": "band gap", "method": {"name": "HSE06, without phonons or spin–orbit coupling, but for the values that name the coupling", "program": "dft", "known_error": "In our tests on 31 oxides and halides of Zn, Cd, Ga, In, Ge, Sn or Sb, HSE06's gap was nearly always narrower than the measured one, by 0.55 eV on average."}, "notes": ["The change that spin–orbit coupling makes to the gap is from HSE06 made self-consistent with it.", "The remaining notes are on the crystal's structure and ground state.", "Nearly all the compounds of Fr from which the hull is built are copies of like elements' compounds, so a missing competing phase is likelier than usual."], "structure": {"cell": {"a": 11.582, "b": 7.971, "c": 5.867}, "sites": [["Fr", "8g", 0.1618, 0.1495, 0.25], ["Sn", "4c", 0, 0.5807, 0.25], ["O", "4c", 0, 0.8255, 0.25], ["O", "8e", 0.3853, 0, 0]], "relaxed_in": "r²SCAN", "starting_structure": "a guess, made by putting other elements into another crystal's structure, with its cell estimated from like compounds, by learned potentials and a fit to DFT's volumes"}, "values": {"band_gap_eV": 3.71, "gap_type": "direct", "valence_top_at": "Γ", "conduction_bottom_at": "Γ", "least_direct_gap_eV": 3.71, "band_gap_with_spin_orbit_eV": 3.66, "least_direct_gap_with_spin_orbit_eV": 3.66}, "ground_state": {"method": "r²SCAN", "program": "dft", "energy_above_hull_meV_per_atom": 0, "band_gap_eV": 2.84, "band_gap_with_spin_orbit_eV": 2.82, "magnetic_order": "none"}, "run_times": {"this_property": ["HSE06 single point with band energies (12 atoms, 36 k-points, bands at 5 k-points): 15 s on 32 vCPUs (Intel Xeon).", "HSE06 single point (12 atoms, 3×3×3 k-mesh): 14 s on 16 vCPUs (Intel Xeon).", "HSE06+SOC single point (12 atoms, 3×3×3 k-mesh): 7.2 min on 32 vCPUs (Intel Xeon).", "Together these used 4.0 vCPU-hours."]}}